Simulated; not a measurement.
{"property": "segregation of a dopant, solute or vacancy to a planar fault", "host": "Si", "host_structure": "diamond-cubic", "fault": "extrinsic stacking fault on (1 1 1)", "guest": "Sn on a site of Si, neutral", "series": ["Guests on sites of Si at the extrinsic stacking fault on (1 1 1) in diamond-cubic Si"], "definition": "A segregation energy is that of the cell with the guest at a site, less that with it at the reference, 14.5 Å from the fault's middle. A negative one means that the fault binds the guest. The record is for this charge alone, which needn't be the stable one.", "method": "r²SCAN in VASP 6.6.1, with plane waves and PAW, in a fixed periodic cell of 240 sites, in which the faults lie 31 Å apart and the guest 13.3 Å from its images. The learned potential PET-MAD, which knows no charge, relaxed 24 starts, with the guest or its neighbours pushed off each site. r²SCAN relaxed every atom, from each ideal site, shaken and without symmetry. It took the PAW files Si and Sn_d, and our own optimiser moved the atoms. Any Bader charges are critic2's, on VASP's grid, and any moments are within the PAW spheres. The plane waves had a cutoff of 350 eV, with Gaussian smearing of 0.01 eV, and energies are taken to zero width. The k-mesh was 2×2×1, shifted off Γ. Each final structure was run with and without spin, unless it had closed shells and a gap of over 0.4 eV, and the lower state kept. HSE06 and PBEsol repeated the main sites as single points on r²SCAN's structures, at 350 and 350 eV. The structures were scaled by 0.999 for PBEsol, which brings the pure host to that functional's own volume. HSE06 began from r²SCAN's spin, at the one k-point (¼, ¼, ¼) and with a coarser grid for the orbitals, and its energies add r²SCAN's change from those to its own mesh and grid. There is no spin–orbit coupling, and no vibration or temperature. Neighbours are listed out to 2.87 Å, or to 1.22 times the nearest one's distance if that is more. The clean fault's and the perfect crystal's values are from smaller cells, with their own meshes and cutoffs.", "known_errors": "No segregation energy has been checked against a measurement. Wider or longer cells moved ten guests' energies by 0.003 eV (3%) on average, and at most by 0.019. A search with about three times the starts, and harder shakes, changed one of 32 cases drawn at random by over 0.01 eV: an interstitial H, by 0.08. None of those guests had a lone pair. Any checks and tests that are quoted were made in another program, our DFT code, on like cells. On 33 cases in semiconductors, the two programs' segregation energies differed on average by 0.005 eV (2%) in r²SCAN and 0.004 (2%) in HSE06, and at most by 0.04 of 1.5 eV.", "segregation_energy_on_the_site_nearest_the_fault's_middle_eV": {"r2SCAN": -0.012, "HSE06": -0.01, "PBEsol": -0.009}, "agreement": "A method is within 0.01 of zero, so the sign is unsure. They span 0.003, or 29% of their mean size.", "lowest_site_near_the_fault": {"height_ang": -4.34, "segregation_energy_eV": {"r2SCAN": -0.055, "HSE06": -0.049, "PBEsol": -0.048}}, "sites": [{"height_ang": -1.18, "segregation_energy_eV": {"r2SCAN": -0.012, "HSE06": -0.01, "PBEsol": -0.009}, "r2SCAN": {"without_the_guest": {"stacking": "cubic", "neighbours_ang": "4 Si at 2.355"}, "neighbours_ang": "1 Si at 2.526, 3 Si at 2.533", "move_off_the_site_ang": 0.0, "bader_charge_e": 0.1, "gap_on_a_mesh_that_misses_the_band_edges_eV": 0.93}}, {"height_ang": -1.96, "segregation_energy_eV": {"r2SCAN": -0.053, "HSE06": -0.048, "PBEsol": -0.046}, "r2SCAN": {"without_the_guest": {"stacking": "hexagonal", "neighbours_ang": "3 Si at 2.356, 1 Si at 2.374"}, "neighbours_ang": "3 Si at 2.531, 1 Si at 2.546", "move_off_the_site_ang": 0.01, "bader_charge_e": 0.1, "gap_on_a_mesh_that_misses_the_band_edges_eV": 0.94}}, {"height_ang": -4.34, "segregation_energy_eV": {"r2SCAN": -0.055, "HSE06": -0.049, "PBEsol": -0.048}, "r2SCAN": {"without_the_guest": {"stacking": "hexagonal", "neighbours_ang": "3 Si at 2.357, 1 Si at 2.374"}, "neighbours_ang": "3 Si at 2.532, 1 Si at 2.546", "move_off_the_site_ang": 0.01, "bader_charge_e": 0.1, "gap_on_a_mesh_that_misses_the_band_edges_eV": 0.95}}, {"height_ang": -5.13, "segregation_energy_eV": {"r2SCAN": -0.015}, "r2SCAN": {"without_the_guest": {"stacking": "cubic", "neighbours_ang": "4 Si at 2.356"}, "neighbours_ang": "4 Si at 2.532", "move_off_the_site_ang": 0.01, "bader_charge_e": 0.1, "gap_on_a_mesh_that_misses_the_band_edges_eV": 0.94}}, {"height_ang": -13.76, "segregation_energy_eV": {"r2SCAN": -0.001}, "r2SCAN": {"without_the_guest": {"stacking": "cubic", "neighbours_ang": "4 Si at 2.355"}, "neighbours_ang": "4 Si at 2.530", "move_off_the_site_ang": 0.0, "bader_charge_e": 0.1, "gap_on_a_mesh_that_misses_the_band_edges_eV": 0.96}}, {"height_ang": 14.54, "role": "the reference", "stands_at_eV": 0.0, "r2SCAN": {"without_the_guest": {"stacking": "cubic", "neighbours_ang": "4 Si at 2.355"}, "neighbours_ang": "4 Si at 2.530", "move_off_the_site_ang": 0.0, "bader_charge_e": 0.1, "gap_on_a_mesh_that_misses_the_band_edges_eV": 0.96}}], "change_in_the_fault's_energy_for_each_percent_of_those_sites_mJ_per_m2": {"about": "It's an estimate for dilute guests spread at random, with no segregation. One part sums the energies on the 8 atomic planes of Si nearest the fault, and is uncertain by about 0.5, from the reference alone. The other is from the fault's own stress, as each per cent changes the lattice by +0.194%, taken as alike along all axes.", "r2SCAN": -0.8, "its_parts": {"from_the_sites": -3.4, "from_the_lattice": 2.6}}, "relaxation_volume_at_the_reference_from_the_cell's_pressure_r2SCAN_ang3": 11.7, "clean_fault_r2SCAN": {"energy_mJ_per_m2": 42.3, "expansion_along_the_normal_ang": 0.036, "volume_for_each_site_ang3": 20.15}, "perfect_crystal_r2SCAN": {"space_group": "Fd-3m (227)", "unstrained_cell_to_which_the_indices_refer": {"a_ang": 5.44, "b_ang": 5.44, "c_ang": 5.44, "alpha": 90.0, "beta": 90.0, "gamma": 90.0}, "bulk_modulus_at_fixed_shape_and_sites_GPa": 98, "unstrained_gap_on_its_own_denser_mesh_eV": 0.78}, "structures_r2SCAN": {"about": "The atoms are those nearest the guest, in Å from it, with z along the fault's normal.", "cell_ang": [[11.54, -6.663, 0.0], [0.0, 13.325, 0.0], [0.0, 0.0, 31.444]], "at_a_height_of_-1.18_ang": ["Sn 0.000 0.000 0.000", "Si 0.000 0.001 2.526", "Si -2.066 -1.193 -0.850", "Si 2.067 -1.193 -0.850", "Si 0.000 2.386 -0.849", "Si 1.942 3.370 -0.003", "Si 3.890 -0.003 -0.003", "Si -1.948 -3.367 -0.003", "Si 1.947 -3.367 -0.003", "Si -3.890 -0.003 -0.003", "Si -1.942 3.370 -0.003", "Si 1.945 1.122 3.180", "Si 0.001 -2.245 3.180", "Si -1.944 1.123 3.181", "Si -1.947 -1.123 -3.201", "Si 1.946 -1.124 -3.201", "Si 0.000 2.247 -3.201", "Si 0.000 0.000 -3.935"], "at_the_reference": ["Sn 0.000 0.000 0.000", "Si 2.064 1.192 -0.846", "Si 0.000 -2.383 -0.846", "Si -2.064 1.192 -0.846", "Si 0.000 0.001 2.532", "Si -1.941 -3.370 -0.003", "Si 1.942 -3.369 -0.003", "Si -3.889 0.004 -0.003", "Si 1.948 3.367 -0.003", "Si 3.890 0.004 -0.003", "Si -1.947 3.367 -0.003", "Si -1.944 -1.122 3.182", "Si 1.945 -1.122 3.181", "Si 0.000 2.246 3.181", "Si -1.948 1.125 -3.180", "Si 1.949 1.125 -3.181", "Si 0.000 -2.250 -3.181"]}, "run_times": ["r²SCAN relaxation of the perfect crystal, in VASP (2 atoms): 40 s on 16 vCPUs (AMD EPYC).", "r²SCAN relaxation of a fault, with single points of it and of the perfect crystal, in VASP (20 atoms): 206 s on 32 vCPUs (AMD EPYC).", "a search of a guest's sites and forms on the learned potential PET-MAD (240 atoms): 114 s on 16 vCPUs (AMD EPYC).", "r²SCAN runs of the wide cell without a guest, in VASP, 2 runs (240 atoms): 674 to 2,368 s each on 32 vCPUs (AMD EPYC).", "r²SCAN relaxation and single point of a guest at one site, in VASP, 6 runs (240 atoms): 1,543 to 2,522 s each on 32 vCPUs (AMD EPYC, Intel Xeon).", "HSE06 single points on r²SCAN's structures, in VASP, 4 runs (240 atoms): 1,886 to 2,798 s each on 32 vCPUs (AMD EPYC).", "PBEsol search for the perfect crystal's volume, in VASP (2 atoms): 10 s on 16 vCPUs (Intel Xeon).", "PBEsol single points on r²SCAN's structures, in VASP, 4 runs (240 atoms): 293 to 374 s each on 32 vCPUs (AMD EPYC)."]}